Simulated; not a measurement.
{"formula": "MgZr6Zn23", "space_group": "Fm-3m", "property": "Bader charges", "method": {"name": "r²SCAN, with Bader's analysis of the density", "program": "our DFT code", "known_error": "In our tests on over 100 crystals, our DFT code's and VASP's mean charges of an element differed by 0.01 e in the median, and by about 0.3 e at most, in perchlorates, where our DFT code's match a calculation with all the electrons."}, "notes": ["Sites are numbered by element in the order of the structure's list, and are given only where an element's atoms differ by 0.05 e or more.", "A Bader charge is not an oxidation state: in a salt it's usually smaller, and in an alloy it also counts how the atoms share the space.", "Our own script averages the atoms' charges, and gives any maximum of the density on a bond between two like atoms of a non-metal or metalloid to those atoms.", "Electrons between the atoms, as in an electride, count as an atom's unless the density has a maximum there."], "values": {"mean_charges_e": {"Mg": 1.55, "Zr": 1.39, "Zn": -0.43}, "charges_of_unlike_sites_e": {"Zn1": -1.11, "Zn2": -0.24, "Zn3": -0.51, "Zn4": -0.41}, "mean_basin_volumes_Å3": {"Mg": 6.2, "Zr": 15.5, "Zn": 16.3}}, "structure": {"cell": {"a": 12.373}, "sites": [["Mg", "4a", 0, 0, 0], ["Zr", "24e", 0.2765, 0, 0], ["Zn", "4b", 0.5, 0.5, 0.5], ["Zn", "24d", 0, 0.25, 0.25], ["Zn", "32f", 0.1318, 0.1318, 0.1318], ["Zn", "32f", 0.345, 0.345, 0.345]], "relaxed_in": "r²SCAN", "starting_structure": "a guess, made by putting other elements into another crystal's structure, and relaxing or resizing it with learned potentials"}, "ground_state": {"method": "r²SCAN", "program": "our DFT code", "energy_above_hull_meV_per_atom": 0, "magnetic_order": "none"}, "run_times": {"this_property": ["Our DFT code, r²SCAN single point with Bader charges (30 atoms, 6×6×6 k-mesh): 12 s on 16 vCPUs (AMD EPYC)."]}}